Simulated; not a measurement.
{"property": "local vibrational modes of a defect", "host": "zinc-blende GaAs", "formula": "GaAs", "defect": "Ga on a site of As paired with an interstitial Li", "symbol": "Ga_As–Li_i", "charge": "0", "space_group_of_the_host": "F-43m", "series": ["Local modes of an interstitial Li paired with another defect, in zinc-blende GaAs", "Local modes of Ga_As–Li_i in zinc-blende GaAs, by charge", "Local modes of Ga_As–Li_i(0) across hosts"], "method": "Every value is calculated by DFT, and not measured, in the plane-wave PAW program VASP 6.6.1, and is in the meta-GGA r²SCAN unless it's under another method's name. The cell has 64 sites, on the lattice of r²SCAN in our DFT code, with a shifted 2×2×2 k-mesh, a cutoff of 500 eV and the PAW files As_GW, Ga_d_GW and Li_sv_GW. Each run began with a rough one in PBEsol. The form and spin that it starts from were the lowest at this charge in HSE06, in a search of many sites, shapes and spins in our DFT code, on an earlier build, in which this charge is stable for some Fermi levels. That leaves out states whose carrier spreads into the host's bands. Such a search misses a lower form in about 4% of cases. r²SCAN relaxed that start, and moved the light atom (Li#1) by ±0.02 Å along three axes. The other force constants began as the perfect supercell's in r²SCAN, with guessed springs for new bonds. Those that a local mode needs were then calculated, by further moves along it, until at least 95% of it lay along calculated moves. That analysis is by our own code. To compare methods, r²SCAN, the screened hybrid HSE06 and the GGAs PBEsol and RPBE were each set to relax the defect in a cell of 64 sites with one k-point, and to move it there along the highest of those modes, up to three (only the highest of a degenerate set), allowing for a small change in their shape. All keep that one lattice. Each method's own would change its values. There is no dispersion term, spin–orbit coupling, temperature or zero-point expansion of the lattice.", "lab_check": "For modes of heavier atoms, r²SCAN passed a check against 45 measured lines in semiconductors, with none in an oxide. It found no mode for one. Its harmonic values of the rest were 2.0% off on average and 9% at worst, and its changes between defects in one host were 8% off, with the right sign in 269 of the 270 that were over 3%. HSE06 was about 2% off, and PBEsol and RPBE 3 to 4% too low. Over both H and heavier atoms, 45 isotope shifts were 4.6% off. Most of the measured lines were read in abstracts, reviews and tables, and no mode in a gap of the host's bands was among them.", "known_error": "No larger cell was tried in this host. In silicon, a cell of this size with this k-mesh mostly gave wavenumbers up to 3% lower than one of 216 sites, and another structure for H beside Pt or Ag. Harder PAW files at 950 eV changed 115 defects' modes by 0.5% on average and 7% at most. Moving every atom changed three defects' by at most 0.2%. A mode near a band's edge can count as local in one cell and not in another, and one can be missed if it's weakly localised, above all in a gap, or if it lies mostly on a displaced neighbour. Under 1,000 cm⁻¹ HSE06's values, which come from its forces, are now and then rough. ", "definitions": "A local mode here lies outside the perfect crystal's phonon bands (over 1% above their top, or in a gap and 2.5% clear of them), and has at least 30% of its kinetic energy on the light atoms and their neighbours. The defect's other atoms may have modes of their own, which are given apart, and only where they were calculated and lie over 2% above the bands. The point group is that of the atoms within about 3 Å of the defect, to 0.05 Å. Modes that it makes degenerate are given as one, at their mean, since the cell's shape and its k-points can split them, and can lower the point group too. Wavenumbers are harmonic unless they're called anharmonic, and are for each element's commonest isotope. Whether a mode shows in infrared absorption or Raman scattering isn't calculated. A light atom's force constants and own wavenumbers are with every other atom held, along its three principal axes, and aren't lines of a spectrum. Its quartiles are those of the wavenumbers among which its kinetic energy along that axis is shared once all atoms move. Inside the host's bands these are rough, since they rest mostly on the perfect crystal's force constants, and are no sharp lines. A small v is a vacancy.", "notes": ["In r²SCAN an empty level lies only 0.06 eV above a filled one of the same spin, which can soften its modes too much."], "structure_in_r²SCAN": {"shape": "One Li lies between the sites, with 7 Ga at 2.49 to 2.95 Å and 3 As at 2.54 Å. One Ga lies on a 4-fold site of As, with 4 Ga at 2.35 to 2.48 Å and 1 Li at 2.49 Å. Those two atoms are 2.49 Å apart.", "point_group": "Cs, but within 0.15 Å of C3v", "atoms_Å": {"Li#1": "0.000 0.000 0.000", "Ga#2": "1.442 1.433 -1.432", "As#3": "1.389 -1.500 1.499", "As#4": "-1.514 1.391 1.495", "As#5": "-1.514 -1.494 -1.392", "Ga#6": "2.757 -0.010 0.013", "Ga#7": "-0.070 0.006 -2.781", "Ga#8": "-0.071 2.781 -0.002", "Ga#9": "-0.060 -0.055 2.925", "Ga#10": "-0.060 -2.925 0.054", "Ga#11": "-2.947 -0.052 0.051", "Ga#12": "2.768 2.807 -2.806"}, "largest_force_left_eV/Å": 0.005}, "electrons_in_r²SCAN": {"net_spin_μB": 1, "moments_in_the_atoms'_spheres_μB": {"Ga#2": 0.11, "Ga#7": 0.06, "Ga#8": 0.06}, "least_gap_within_one_spin_at_the_k_point_eV": 0.06, "energies_of_other_net_spins_above_it_unrelaxed_with_64_sites_and_one_k_point_eV": {"3 μB": 1.44}}, "top_of_the_host's_phonon_bands_in_r²SCAN": "285 cm⁻¹, from the force constants of a perfect cell of 216 sites. Those lack the long-range field of the longest longitudinal optical waves, which may lie higher, or in a gap. Without that field a gap among the optical bands can also close, and a mode in it then isn't listed.", "local_modes": [{"r²SCAN_wavenumber_cm⁻¹": 398, "degeneracy": 1, "lies": "39% above the host's phonon bands", "motion": "It mainly stretches Ga#2–Li#1.", "shares_of_its_kinetic_energy": {"Li#1": 0.86, "Ga#2": 0.09}, "moves_for_a_longest_of_1": {"Li#1": "-0.49 -0.63 0.60", "Ga#2": "0.05 0.06 -0.06"}, "changes_of_bonds_with_those_moves": {"Li#1–Ga#2": 1.09, "Li#1–As#3": -0.49, "Li#1–As#4": -0.31, "Li#1–As#5": -0.35, "Li#1–Ga#6": 0.5, "Li#1–Ga#7": 0.61, "Li#1–Ga#8": 0.64, "Li#1–Ga#9": -0.64, "Li#1–Ga#10": -0.68, "Li#1–Ga#11": -0.52}, "direction_of_Li#1's_move": "6° from a ⟨111⟩ direction", "isotopes_in_r²SCAN": [{"change": "⁶Li in place of ⁷Li at Li#1", "wavenumber_cm⁻¹": 426, "shift_cm⁻¹": 28.0}], "by_method_with_64_sites_and_one_k_point_cm⁻¹": {"r²SCAN": 405, "HSE06": 405, "PBEsol": 396, "RPBE": 401}, "methods'_range_as_%_of_their_mean": 2.3}, {"r²SCAN_wavenumber_cm⁻¹": 365, "degeneracy": 1, "lies": "28% above the host's phonon bands", "shares_of_its_kinetic_energy": {"Li#1": 0.85, "As#3": 0.06, "As#4": 0.03}, "moves_for_a_longest_of_1": {"Li#1": "-0.87 0.43 -0.25", "As#3": "0.04 -0.05 0.05", "As#4": "0.03 -0.03 -0.04"}, "changes_of_bonds_with_those_moves": {"Li#1–Ga#2": 0.12, "Li#1–As#3": 0.96, "Li#1–As#4": -0.66, "Li#1–As#5": -0.43, "Li#1–Ga#6": 0.91, "Li#1–Ga#7": -0.28, "Li#1–Ga#8": -0.47, "Li#1–Ga#9": 0.25, "Li#1–Ga#10": 0.43, "Li#1–Ga#11": -0.89}, "direction_of_Li#1's_move": "23° from a ⟨110⟩ direction", "isotopes_in_r²SCAN": [{"change": "⁶Li in place of ⁷Li at Li#1", "wavenumber_cm⁻¹": 390, "shift_cm⁻¹": 25.3}], "by_method_with_64_sites_and_one_k_point_cm⁻¹": {"r²SCAN": 356, "HSE06": 341, "PBEsol": 343, "RPBE": 348}, "methods'_range_as_%_of_their_mean": 4.3}, {"r²SCAN_wavenumber_cm⁻¹": 360, "degeneracy": 1, "lies": "26% above the host's phonon bands", "shares_of_its_kinetic_energy": {"Li#1": 0.85, "As#5": 0.06, "As#4": 0.04}, "moves_for_a_longest_of_1": {"Li#1": "0.10 0.64 0.76", "As#4": "0.05 -0.03 -0.04", "As#5": "-0.05 -0.05 -0.04"}, "changes_of_bonds_with_those_moves": {"Li#1–As#3": -0.14, "Li#1–As#4": -0.81, "Li#1–As#5": 0.93, "Li#1–Ga#6": -0.11, "Li#1–Ga#7": 0.79, "Li#1–Ga#8": -0.66, "Li#1–Ga#9": -0.77, "Li#1–Ga#10": 0.66, "Li#1–Ga#11": 0.1}, "direction_of_Li#1's_move": "8° from a ⟨110⟩ direction", "isotopes_in_r²SCAN": [{"change": "⁶Li in place of ⁷Li at Li#1", "wavenumber_cm⁻¹": 385, "shift_cm⁻¹": 24.9}], "by_method_with_64_sites_and_one_k_point_cm⁻¹": {"r²SCAN": 376, "HSE06": 349, "PBEsol": 353, "RPBE": 367}, "methods'_range_as_%_of_their_mean": 7.3}, {"r²SCAN_wavenumber_cm⁻¹": 291, "degeneracy": 1, "lies": "2% above the host's phonon bands, but so near them that the longest longitudinal optical waves, which the cell lacks, may reach it", "motion": "It's mostly a motion of other atoms, with under a tenth of its kinetic energy on Li#1.", "shares_of_its_kinetic_energy": {"Ga#12": 0.4, "Ga#2": 0.36, "Li#1": 0.05, "As#3": 0.04}, "moves_for_a_longest_of_1": {"Li#1": "0.56 0.58 -0.59", "Ga#2": "0.54 0.49 -0.49", "As#3": "0.17 -0.15 0.15", "As#4": "-0.09 0.12 0.10", "As#5": "-0.09 -0.09 -0.11", "Ga#6": "-0.05 -0.01 0.01", "Ga#7": "-0.07 -0.02 -0.02", "Ga#8": "-0.07 0.03 0.02", "Ga#12": "-0.51 -0.55 0.55"}, "changes_of_bonds_with_those_moves": {"Li#1–Ga#2": -0.12, "Li#1–As#3": 0.66, "Li#1–As#4": 0.55, "Li#1–As#5": 0.52, "Li#1–Ga#6": -0.61, "Li#1–Ga#7": -0.56, "Li#1–Ga#8": -0.54, "Li#1–Ga#9": 0.63, "Li#1–Ga#10": 0.62, "Li#1–Ga#11": 0.62}, "isotopes_in_r²SCAN": [{"change": "⁶Li in place of ⁷Li at Li#1", "wavenumber_cm⁻¹": 292, "shift_cm⁻¹": 0.9}]}], "light_atoms_in_r²SCAN": [{"atom": "Li#1", "neighbours_Å": {"Ga#2": 2.487, "As#3": 2.535, "As#4": 2.542, "As#5": 2.542, "Ga#6": 2.757, "Ga#7": 2.782, "Ga#8": 2.782, "Ga#9": 2.926, "Ga#10": 2.926, "Ga#11": 2.948}, "principal_axes": [{"axis": "-0.49 -0.63 0.60", "force_constant_eV/Å²": 3.74, "own_wavenumber_cm⁻¹": 381, "quartiles_cm⁻¹": [400, 400, 400]}, {"axis": "-0.86 0.45 -0.23", "force_constant_eV/Å²": 3.11, "own_wavenumber_cm⁻¹": 347, "quartiles_cm⁻¹": [360, 360, 360]}, {"axis": "0.13 0.63 0.77", "force_constant_eV/Å²": 3.02, "own_wavenumber_cm⁻¹": 342, "quartiles_cm⁻¹": [360, 360, 360]}]}], "bonds_by_method_with_64_sites_and_one_k_point_Å": {"Li#1–Ga#2": {"r²SCAN": 2.484, "HSE06": 2.486, "PBEsol": 2.479, "RPBE": 2.489}}, "host_crystal": {"primitive_cell_Å": ["2.8340 -2.8341 0.0000", "-2.8340 0.0000 -2.8340", "2.8340 2.8341 0.0000"], "supercell_matrices": {"64 sites": [[2, 4, 2], [2, 0, 2], [2, 0, -2]]}}, "run_times": ["r²SCAN relaxation, force constants and local modes, in VASP, in the small cell, on a 2×2×2 k-mesh (65 atoms): 16,018 s on 32 vCPUs (AMD EPYC).", "r²SCAN relaxation and displacements, in VASP, in the small cell (65 atoms): 1,319 s on 32 vCPUs (Intel Xeon).", "HSE06 relaxation and displacements, in VASP, in the small cell (65 atoms): 13,434 s on 32 vCPUs (AMD EPYC).", "PBEsol relaxation and displacements, in VASP, in the small cell (65 atoms): 479 s on 32 vCPUs (Intel Xeon).", "RPBE relaxation and displacements, in VASP, in the small cell (65 atoms): 459 s on 32 vCPUs (Intel Xeon).", "r²SCAN single point at another spin, in VASP, in the small cell (65 atoms): 148 s on 32 vCPUs (Intel Xeon)."]}